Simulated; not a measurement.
{"material": "Fm-3m ThSe(100) on I4/mmm Ba₂SnO₄(001)", "family": "metals on semiconductors and insulators", "design": {"substrate": "Ba2SnO4", "film": "ThSe", "fit": 1}, "method": "One abrupt interface between two stoichiometric slabs in vacuum, at 0 K, with the film strained to the substrate. Indices are on the axes of each space group's standard setting. Each crystal was relaxed beforehand in r²SCAN+rVV10 in VASP. The learned potential PET-MAD ranked its faces and endings, and with D3 chose the arrangement, and but for magnetic metals and some other magnets set the film's thinning and inner displacements and each slab's far face, which DFT holds as they are. r²SCAN+rVV10 in our DFT code (PAW, 480 eV, dipole correction) relaxed up to 6 Å on each side of the interface, and the same atoms of each slab alone, for up to three pairs of endings. The values are those of the pair with the highest work of separation less the cost of its two cuts, which is the potential's less what the bare slabs gain in DFT. Band edges are those of the unstrained bulk crystals in HSE06, plus any spin–orbit shift from r²SCAN in VASP, lined up by the atoms' potentials in each slab's middle, and followed to the interface along any field there.", "check_against_measurements": {"summary": "The barriers were compared with published measurements on 249 pairs, whatever face was measured and with a pair's two barriers related by its measured gap, and were 0.45 eV off for electrons and 0.53 for holes (root mean square), with the largest misses on wide gaps. Their differences between two substrates under one metal beat predicting none, though for electrons only narrowly without the gaps of over 5 eV, but those between two metals on one substrate didn't: they were 0.44 eV off against 0.38, though 70% of those measured at 0.2 eV or more had the right sign. The works were compared with those of 62 pairs, mostly from liquid drops on ceramics or glass and then raised by 28% (the median by which the solid metals' calculated surface energies exceed their liquids' measured surface tensions), and were 0.76 J/m² too high on average, most of all on nitrides, SiC and diamond, and their differences were worse than predicting none (1.04 against 0.54 J/m²). The dipole is unchecked. Where two metals' barriers were calculated to differ by 0.65 eV or more, the measured difference was typically a third of that, so a ranking of metals is the calculation's, and may not hold in real contacts. The 25 electron barriers that were calculated at 0.6 eV or less, with 1.5 eV or more for holes, were 0.5 eV too low on average. About a fifth of the library was added after this comparison: most of its magnets, ordered alloys and semimetals, every crystal of over 24 atoms, and those with Pr, Nd or a noble gas. Eleven electron barriers with those metals, seven of them Cr's, were then 0.77 eV off, or 0.43 without Cr on BN, which was 2.2 eV too low. Three more were stopped unfinished.", "properties": {"electron barrier": {"bar": "missed, with an error in a change of substrate of 0.63 eV, against a bar of 0.40 and 1.31 for predicting no change", "least_change_taken_as_resolved": "0.65 eV"}, "hole barrier": {"bar": "missed, with an error in a change of substrate of 0.80 eV, against a bar of 0.40 and 1.71 for predicting no change", "least_change_taken_as_resolved": "0.8 eV"}}, "failed": {"a barrier's change between two metals on one substrate": "an error of 0.44 eV, against a bar of 0.40 and 0.38 for predicting no change", "work of separation": "an error in a change of 1.04 J/m², against a bar of 0.45 and 0.54 for predicting no change"}}, "known_limit": "Against measurements of liquid metals on crystals with a gap, this method's works of separation did worse than predicting no change. They are those of ideal, clean faces, and can be many times the measured ones, above all on diamond, SiC and nitrides. Our DFT code often warns that a k-mesh, which is shifted off Γ, lacks the crystal's symmetry. For 107 bulk crystals with that warning, the HSE06 gaps were within 0.1 eV of VASP's. Its effect on the slabs is untested.", "warnings": ["Nothing tests how far the two crystals would react in time, or whether this interface could be grown. Other faces, endings or oxygen contents can give very different values."], "caution": "Some of these results are doubtful; see the notes after them.", "substrate": {"formula": "Ba2SnO4", "space_group": "I4/mmm", "lattice_lengths_A": [4.144, 4.144, 13.277], "face": "(001)", "cells_in_the_ending": 1, "outer_planes_before_relaxing": "BaO, SnO₂ at 2.1 Å", "on_the_relaxed_bare_face": "each element's outermost atom lies at a depth of 0.0 Å for O, 0.1 Å for Ba and 2.0 Å for Sn", "hse06_gap_eV": 4.42, "r2scan_rvv10_gap_without_spin_orbit_coupling_eV": 3.47, "spin_orbit_coupling_included": true, "bare_ionisation_energy_eV": 4.86, "bare_electron_affinity_eV": 0.44}, "film": {"formula": "ThSe", "space_group": "Fm-3m", "lattice_lengths_A": [5.926, 5.926, 5.926], "face": "(100)", "cells_in_the_ending": 1, "outer_planes_before_relaxing": "ThSe, ThSe at 3.0 Å", "on_the_relaxed_bare_face": "each element's outermost atom lies at a depth of 0.0 Å for Se and 0.6 Å for Th", "note": "The lattice lengths are the unstrained crystal's, and the bare levels the strained film's.", "bare_work_function_eV": 2.73}, "fit": "1 cell of ThSe(100) on 1 of Ba₂SnO₄(001), with [01-1] along [010], in 17.2 Å² and 29 atoms; the film is strained by −1.1% and −1.1% in the plane and +0.7% along its normal", "values": {"electron_barrier_eV": 0.1, "hole_barrier_eV": 4.32, "work_of_separation_J_per_m2": 1.32, "shortest_distance_across_A": 2.2, "interface_dipole_eV": 2.19}, "standard_errors": {"electron_barrier_eV": 0.2, "hole_barrier_eV": 0.2, "interface_dipole_eV": 0.2}, "definitions": {"electron_barrier_eV": "The substrate's conduction edge less the Fermi level.", "hole_barrier_eV": "The Fermi level less the substrate's valence edge.", "work_of_separation_J_per_m2": "The energy to part the interface into two relaxed slabs, with the film still strained.", "shortest_distance_across_A": "The shortest distance between an atom of the substrate and one of the film.", "interface_dipole_eV": "How far joining raises the film's levels against the substrate's, from where a common vacuum level puts them.", "standard_errors": "Rough allowances for tied endings, a field in a slab, charge in r²SCAN's bands or a semimetal's gap on the k-mesh. They aren't statistical, and leave out the method's own error."}, "search": ["the learned potential PET-MAD, with D3's dispersion, relaxed 32 placings, and has a work of separation of 1.25 J/m² for this one", "Ba₂SnO₄ ends, before relaxing and in one cell of its face, in BaO, SnO₂ at 2.1 Å", "ThSe ends, before relaxing and in one cell of its face, in ThSe, ThSe at 3.0 Å"], "other_endings": [], "bonding": "shortest distance across 2.20 Å (Th–O, the film's atom first); contacts within 1.17 times their covalent radii and 0.7 Å of both atoms' shortest: Th–O 5.8 per nm² at 2.20 Å, Se–Ba 5.8 per nm² at 3.01 Å", "structure": {"cell_A": [[4.144, 0.0, 0.0], [0.0, 4.144, 0.0], [0.0, 0.0, 43.2]], "symbols": "O Ba Sn O O Ba O O Ba Sn O O Ba O O Ba Sn O O Ba O Th Se Th Se Th Se Th Se", "substrate_atoms": 21, "positions_from_the_learned_potential_A": [[4.14, 0.0, 6.84], [2.07, 2.07, 6.94], [4.14, 0.0, 8.88], [2.07, 0.0, 8.88], [4.14, 2.07, 8.88], [2.07, 2.07, 10.83], [4.14, 0.0, 10.95], [2.07, 2.07, 13.45], [0.0, 0.0, 13.57], [2.07, 2.07, 15.52], [0.0, 2.07, 15.52], [2.07, 0.0, 15.52], [4.14, 4.14, 17.46], [2.07, 2.07, 17.59], [4.14, 4.13, 20.15], [2.07, 2.07, 20.14], [4.14, 4.14, 22.19], [2.07, 4.13, 22.25], [4.14, 2.06, 22.25], [2.07, 2.07, 24.02], [4.14, 4.14, 24.47], [2.08, 2.14, 35.71], [0.0, 0.07, 36.36], [0.0, 0.1, 33.24], [2.08, 2.17, 32.83], [2.07, 2.08, 29.92], [4.14, 0.01, 30.02], [4.14, 4.14, 26.85], [2.07, 2.06, 27.02]], "relaxed_positions_A": [[4.14, 0.0, 6.84], [2.07, 2.07, 6.94], [4.14, 0.0, 8.88], [2.07, 0.0, 8.88], [4.14, 2.07, 8.88], [2.07, 2.07, 10.83], [4.14, 0.0, 10.95], [2.07, 2.07, 13.45], [0.0, 0.0, 13.57], [2.07, 2.07, 15.52], [0.0, 2.07, 15.52], [2.07, 0.0, 15.52], [4.14, 4.14, 17.46], [2.07, 2.07, 17.59], [4.14, 4.14, 20.07], [2.07, 2.07, 20.22], [4.14, 4.14, 22.14], [2.07, 4.14, 22.29], [4.14, 2.07, 22.29], [2.07, 2.07, 24.21], [4.14, 4.15, 25.02], [2.08, 2.05, 35.98], [0.0, -0.02, 36.63], [0.0, 0.01, 33.52], [2.07, 2.08, 33.11], [2.07, 2.08, 30.17], [4.14, 0.01, 30.44], [4.14, 4.15, 27.22], [2.07, 2.08, 27.23]], "largest_force_eV_per_A": 0.043}, "notes_on_the_results": {"warnings": ["The Fermi level has reached r²SCAN's own conduction band, whose carriers hold it back, so the barriers are less sure. The edges are read just behind the relaxed atoms.", "The crystals have begun to react or mix, and the values include that. These atoms have lost at least half of their shortest bonds to their own crystal, and are bonded to the other: 1 O of Ba₂SnO₄ (from Sn to Th)."]}, "run_times": ["structure search with the learned potential PET-MAD and D3 (29 atoms): 84 s on 16 vCPUs (AMD EPYC).", "r²SCAN+rVV10 potentials and edges of a bulk crystal in our DFT code (7 atoms): 5 s on 16 vCPUs (AMD EPYC).", "HSE06 band edges of a bulk crystal in our DFT code (7 atoms): 8 s on 16 vCPUs (Intel Xeon).", "r²SCAN+rVV10 relaxation of a slab in our DFT code (29 atoms): 498 s on 16 vCPUs (Intel Xeon).", "r²SCAN+rVV10 single point of a slab in our DFT code (29 atoms): 353 s on 16 vCPUs (Intel Xeon).", "r²SCAN+rVV10 relaxation of a slab in our DFT code, 2 runs (8 to 21 atoms): 30 to 40 s each on 16 vCPUs (Intel Xeon).", "r²SCAN+rVV10 single point of a slab in our DFT code, 2 runs (8 to 21 atoms): 15 to 41 s each on 16 vCPUs (AMD EPYC, Intel Xeon)."]}